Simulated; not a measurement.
{"property": "nucleation of a metal on a surface: a small cluster, flat against heaped", "metal": "Ru", "atoms": 2, "substrate": "bare θ-TaN(0001), ending in Ta", "series": ["Ru clusters on bare θ-TaN(0001), ending in Ta, by the number of atoms", "Clusters of 2 atoms on bare θ-TaN(0001), ending in Ta, by the metal", "Clusters of 2 Ru atoms, by the substrate"], "slab": "The slab was cut from the bulk crystal, with 7 atomic layers, and Ta outermost on both sides. The lowest 3 are held at the bulk's places. Its cell has 84 atoms. θ-TaN has the structure of WC, and isn't the usual hexagonal phase, ε. Barrier films are mostly cubic or amorphous.", "method": "Plane-wave PAW DFT, with a dipole correction, a 3×3 k-mesh and 0.15 eV of Gaussian smearing, from which the energies are extrapolated to none. PBEsol (cutoff 510 eV) chose the structures. r²SCAN+rVV10 (510 eV) and RPBE (510 eV) relaxed those again wherever they give a value, with no wider search. All are on r²SCAN+rVV10's lattice. In the DFT code each final energy had a search for lower electronic states with collinear spins, which doesn't try every magnetic order. There is no spin–orbit, zero-point or thermal term, and no vibrations were calculated. The free atom is in each method's lowest state, which needn't be the real atom's.", "search": "The learned potentials PET-MAD-S v1.6.0 and PET-OMat-S v1.0.0 (with D3) and a third one relaxed 350 random, grown and altered starts, and any that split or came within 4.3 Å of its periodic image was dropped. PBEsol at 450 eV on a 2×2 k-mesh shifted off Γ began to relax 8 of their low structures, and went on with 2, of which 1 had the full settings. A potential also chose some of the relaxations' steps, but every structure here ends on DFT's own forces (at most 0.06 eV/Å, or 0.08 in the other relaxed methods).", "definitions": "A cluster is heaped if an atom sits on top of others, or stands over 1.2 Å above one and clearly further from the slab, so an upright one counts. Any other is called flat, and can be tilted, puckered or even three-dimensional. Either may be a saddle. One under which a bond of the slab has parted counts apart, as reacted. Reactions, alloying and defects weren't searched for. But for their difference, the energies are of the lower of flat and heaped, and a positive binding is a gain.", "known_errors": "This method missed our own marks against measurements. In r²SCAN+rVV10, dimers' binding on metals had a median error of 47% (0.09 eV; always guessing the measured median gives 34%), too strong in 6 of 14, with the right sign in 10 of 11 changes over 0.1 eV. Lone atoms' binding, nearly all on metals, had a median error of 26% (0.53 eV; always guessing the measured median gives 15%), too strong in 21 of 26, with the right sign in 48 of 62 changes over 0.1 eV. Whether the flat cluster of six is the lower gave the observed wetting in 50 of 59 pairs, and wrongly said 'wets' in 9 and 'does not wet' in 0, while guessing that metals alone are wetted gets 50. No nitride, silica or passivated face was among these. A search of twice the effort from another seed, on 25 random pairs of this sort, ended over 0.1 eV lower for 8 of 129 structures and as much higher for 1 (by at most 1.2 eV, or 11% of that one's binding against free atoms). It found 6 forms that the first hadn't, and missed 3. With a denser mesh (and a metal one layer thicker) or a wider sheet, the binding per atom of 12 clusters of four against free atoms moved by at most 0.09 eV (2%). Heaped less flat moved by at most 0.11 eV (10% of its mean size), but for one case whose new search missed the lowest heap, by 2.0 eV.", "doubts": ["Some of these results are doubtful; see the notes after them."], "energies_eV": {"binding per atom, against lone adatoms": {"PBEsol": -0.16, "r²SCAN+rVV10": -0.18, "RPBE": -0.23}, "binding of the last atom, against a lone adatom": {"PBEsol": -0.31, "r²SCAN+rVV10": -0.36, "RPBE": -0.46}, "energy per atom over the bulk metal": {"PBEsol": 0.01, "r²SCAN+rVV10": -0.13, "RPBE": -0.32}, "binding per atom, against free atoms": {"PBEsol": 7.76, "r²SCAN+rVV10": 6.8, "RPBE": 6.3}}, "agreement_on_the_sign": {"binding per atom, against lone adatoms": "all 3 methods agree"}, "forms_not_found": {"heaped": "Of the heaped structures that PBEsol followed, 1 became flat."}, "structures_in_PBEsol": {"surface_cell_ang": [[10.15, 0.0], [-5.07, 8.79]], "flat": {"shape": "a line", "raised_atoms": 0, "distances_between_neighbours_ang": [2.98], "each_atom's_nearest_in_the_slab_ang": ["Ta 2.45, Ta 2.48, Ta 2.53", "Ta 2.44, Ta 2.48, Ta 2.53"], "heights_over_the_clean_slab's_highest_atom_but_H_ang": [1.84, 1.84], "largest_move_of_a_slab_atom_but_H_ang": 0.04, "bader_charge_e": -1.5, "atoms'_Hirshfeld_moments_muB": [0.0, 0.0], "moment_of_the_cell_muB": 0.0, "work_function_eV": 4.39, "binding_within_the_cluster_lifted_off_and_frozen_eV": 1.88, "binding_of_that_frozen_cluster_to_the_slab_eV": 13.64, "distance_to_its_periodic_image_ang": 7.7, "atoms_from_its_middle_ang": ["Ru 1.29 0.74 0.00", "Ru -1.29 -0.74 0.00"], "nearest_slab_atoms_ang": ["Ta -2.08 0.69 -1.82", "Ta 0.44 2.14 -1.82", "Ta 2.98 0.67 -1.82", "Ta -2.07 -2.25 -1.81", "Ta 0.46 -0.79 -1.83", "N -1.25 -0.78 -3.30", "N 1.30 0.69 -3.30"]}}, "lone_adatom": {"binding_against_the_free_atom_eV": {"PBEsol": 7.92, "r²SCAN+rVV10": 6.98, "RPBE": 6.53}, "in_PBEsol": {"each_atom's_nearest_in_the_slab_ang": ["Ta 2.48, Ta 2.48, Ta 2.48"], "heights_over_the_clean_slab's_highest_atom_but_H_ang": [1.83], "largest_move_of_a_slab_atom_but_H_ang": 0.03, "bader_charge_e": -0.79, "atoms'_Hirshfeld_moments_muB": [0.0], "moment_of_the_cell_muB": 0.0, "work_function_eV": 4.66}}, "free_atom's_unpaired_electrons": {"PBEsol": 4.0, "r²SCAN+rVV10": 4.0, "RPBE": 4.0}, "bulk_metal_cohesive_energy_eV": {"PBEsol": 7.77, "r²SCAN+rVV10": 6.67, "RPBE": 5.98}, "clean_slab_in_PBEsol": {"work_function_eV": 5.13}, "notes_on_the_results": {"doubts": ["The program questioned the state or energy of the lone adatom in r²SCAN+rVV10 (unconfirmed_state) and the clean slab in r²SCAN+rVV10 (lower_energy_magnetic_state, unconfirmed_state).", "The clean slab is magnetic in r²SCAN+rVV10, which may be an artefact, and the energies there include whatever of that magnetism the metal quenches."]}, "run_times": ["relaxations with a learned potential, and not DFT, 5 runs (85 to 86 atoms): 1 to 9 s each on one shared H100.", "search for a cluster's structures on the learned potential PET-MAD-S v1.6.0, 2 runs (85 to 86 atoms): 104 to 413 s each on 8 vCPUs (AMD EPYC, Intel Xeon).", "search for a cluster's structures on the learned potential PET-OMat-S v1.0.0, 2 runs (85 to 86 atoms): 78 to 405 s each on 8 vCPUs (AMD EPYC).", "PBEsol points of a first look at a cluster, in the DFT code, 3 runs (85 to 86 atoms): 193 to 203 s each on 8 vCPUs (AMD EPYC).", "PBEsol points of a first look at a cluster (first steps chosen on PET-MAD-S v1.6.0, corrected to them), in the DFT code, 5 runs (85 to 86 atoms): 201 to 279 s each on 8 vCPUs (AMD EPYC).", "PBEsol points of a first look at a cluster (first steps chosen on PET-OMat-S v1.0.0, corrected to them), in the DFT code, 5 runs (85 to 86 atoms): 209 to 358 s each on 8 vCPUs (AMD EPYC).", "PBEsol points that relax a cluster (first steps chosen on PET-MAD-S v1.6.0, corrected to them), in the DFT code, 3 runs (85 to 86 atoms): 114 to 142 s each on 8 vCPUs (AMD EPYC).", "PBEsol points that relax a cluster (first steps chosen on PET-OMat-S v1.0.0, corrected to them), in the DFT code (86 atoms): 736 s on 8 vCPUs (AMD EPYC).", "PBEsol points that relax a cluster, with the search for lower states (first steps chosen on PET-MAD-S v1.6.0, corrected to them), in the DFT code (86 atoms): 482 s on 16 vCPUs (AMD EPYC).", "r²SCAN+rVV10 points that relax a cluster, with the search for lower states (first steps chosen on PET-MAD-S v1.6.0, corrected to them), in the DFT code (86 atoms): 5,046 s on 16 vCPUs (AMD EPYC).", "RPBE points that relax a cluster, with the search for lower states (first steps chosen on PET-MAD-S v1.6.0, corrected to them), in the DFT code (86 atoms): 521 s on 16 vCPUs (AMD EPYC).", "PBEsol single points of a cluster lifted off its slab, with the search for lower states, in the DFT code (2 atoms): 41 s on 8 vCPUs (AMD EPYC).", "r²SCAN+rVV10 relaxation of a clean slab (84 atoms): 3,767 s on 16 vCPUs (AMD EPYC).", "PBEsol relaxation of a clean slab, 2 runs (84 atoms): 87 to 429 s each on 16 vCPUs (AMD EPYC).", "test of whether clusters break a slab's bonds, on the learned potential PET-MAD-S v1.6.0 (88 atoms): 108 s on 4 vCPUs (AMD EPYC).", "test of whether clusters break a slab's bonds, on the learned potential PET-OMat-S v1.0.0 (88 atoms): 77 s on 4 vCPUs (AMD EPYC).", "drawing of a cluster's random starts, 14 runs (85 to 90 atoms): 2 to 3 s each on 4 vCPUs (AMD EPYC).", "PBEsol points that relax a cluster, with the search for lower states, in the DFT code (85 atoms): 487 s on 16 vCPUs (AMD EPYC).", "r²SCAN+rVV10 points that relax a cluster, with the search for lower states, in the DFT code (85 atoms): 2,606 s on 16 vCPUs (AMD EPYC).", "RPBE relaxation of a clean slab, 2 runs (84 atoms): 118 to 482 s each on 16 vCPUs (AMD EPYC).", "RPBE points that relax a cluster, with the search for lower states, in the DFT code (85 atoms): 582 s on 16 vCPUs (AMD EPYC).", "PBEsol single point of a clean slab, with the search for lower states, in the DFT code (84 atoms): 392 s on 16 vCPUs (AMD EPYC).", "PBEsol states of a free atom in the DFT code (1 atoms): 14 s on 8 vCPUs (AMD EPYC).", "PBEsol relaxation of a bulk metal in the DFT code (2 atoms): 10 s on 8 vCPUs (AMD EPYC).", "r²SCAN+rVV10 single point of a clean slab, with the search for lower states, in the DFT code (84 atoms): 2,877 s on 16 vCPUs (AMD EPYC).", "r²SCAN+rVV10 states of a free atom in the DFT code (1 atoms): 43 s on 8 vCPUs (AMD EPYC).", "r²SCAN+rVV10 relaxation of a bulk metal in the DFT code (2 atoms): 17 s on 8 vCPUs (AMD EPYC).", "RPBE single point of a clean slab, with the search for lower states, in the DFT code (84 atoms): 492 s on 16 vCPUs (AMD EPYC).", "RPBE states of a free atom in the DFT code (1 atoms): 18 s on 8 vCPUs (AMD EPYC).", "RPBE relaxation of a bulk metal in the DFT code (2 atoms): 10 s on 8 vCPUs (AMD EPYC)."]}